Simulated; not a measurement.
{"material": "R-3m AgScO₂(0001) on P6₃/mmc MoSe₂(0001)", "family": "junctions of semiconductors and insulators", "design": {"substrate": "MoSe2", "film": "AgScO2", "fit": 1}, "method": "One abrupt interface between two stoichiometric slabs in vacuum, at 0 K, with the film strained to the substrate. Indices are on the axes of each space group's standard setting. Each crystal was relaxed beforehand in r²SCAN+rVV10 in VASP. The learned potential PET-MAD ranked its faces and endings, and with D3 chose the arrangement, and but for magnetic metals and some other magnets set the film's thinning and inner displacements and each slab's far face, which DFT holds as they are. r²SCAN+rVV10 in our DFT code (PAW, 480 eV, dipole correction) relaxed up to 6 Å on each side of the interface, and the same atoms of each slab alone, for up to three pairs of endings. The values are those of the pair with the highest work of separation less the cost of its two cuts, which is the potential's less what the bare slabs gain in DFT. Band edges are those of the unstrained bulk crystals in HSE06, plus any spin–orbit shift from r²SCAN in VASP, lined up by the atoms' potentials in each slab's middle, and followed to the interface along any field there.", "check_against_measurements": {"summary": "The valence offsets were compared with published measurements on 103 pairs, whatever face was measured, and the conduction offsets on 40, many of them derived from measured gaps. They were 0.91 and 0.93 eV off (root mean square). Half of the valence offsets were within 0.38 eV, but 19 missed by over 1 eV, and the worst by 3.9 eV. Sorted afterwards, those with a face that is said to be made neutral by a partly filled plane, or with a warning of a field, did no better than predicting no change, and those with a gap of over 6 eV were about 1.2 eV off. The work and the dipole are unchecked. About a fifth of the library was added after this comparison: most of its magnets, ordered alloys and semimetals, every crystal of over 24 atoms, and those with Pr, Nd or a noble gas.", "properties": {"valence offset": {"bar": "missed, with a mean error in a change of 0.92 eV, against a bar of 0.35 and 1.76 for predicting no change", "least_change_taken_as_resolved": "0.95 eV"}, "conduction offset": {"bar": "missed, with a mean error in a change of 0.70 eV, against a bar of 0.35 and 1.42 for predicting no change", "least_change_taken_as_resolved": "0.95 eV"}}}, "known_limit": "Our DFT code often warns that a k-mesh, which is shifted off Γ, lacks the crystal's symmetry. For 107 bulk crystals with that warning, the HSE06 gaps were within 0.1 eV of VASP's. Its effect on the slabs is untested.", "warnings": ["Nothing tests how far the two crystals would react in time, or whether this interface could be grown. Other faces, endings or oxygen contents can give very different values."], "caution": "Some of these results are doubtful; see the notes after them.", "substrate": {"formula": "MoSe2", "space_group": "P6_3/mmc", "lattice_lengths_A": [3.31, 3.31, 13.126], "face": "(0001)", "cells_in_the_ending": 1, "outer_planes_before_relaxing": "Se, Mo at 1.7 Å", "on_the_relaxed_bare_face": "each element's outermost atom lies at a depth of 0.0 Å for Se and 1.7 Å for Mo", "hse06_gap_eV": 1.4, "r2scan_rvv10_gap_without_spin_orbit_coupling_eV": 1.0, "spin_orbit_coupling_included": true, "bare_ionisation_energy_eV": 5.39, "bare_electron_affinity_eV": 3.99}, "film": {"formula": "AgScO2", "space_group": "R-3m", "lattice_lengths_A": [3.199, 3.199, 18.572], "face": "(0001)", "cells_in_the_ending": 2, "outer_planes_before_relaxing": "Ag, O₂ at 2.1 Å", "on_the_relaxed_bare_face": "each element's outermost atom lies at a depth of 0.0 Å for Ag, 1.3 Å for O and 2.3 Å for Sc", "note": "The lattice lengths are the unstrained crystal's, and the bare levels the strained film's.", "hse06_gap_eV": 3.52, "r2scan_rvv10_gap_without_spin_orbit_coupling_eV": 2.52, "spin_orbit_coupling_included": true, "bare_ionisation_energy_eV": 4.82, "bare_electron_affinity_eV": 1.29}, "fit": "2 cells of AgScO₂(0001) on 2 of MoSe₂(0001), with [11-20] along [11-20], in 19.0 Å² and 48 atoms; the film is strained by +3.5% and +3.5% in the plane and −1.4% along its normal", "values": {"valence_offset_eV": 0.38, "conduction_offset_eV": 2.5, "work_of_separation_J_per_m2": 0.87, "shortest_distance_across_A": 2.47, "interface_dipole_eV": -0.2, "alignment": "staggered (type II), with the lower conduction edge in MoSe₂ and the higher valence edge in AgScO₂"}, "standard_errors": {}, "definitions": {"valence_offset_eV": "The film's valence edge less the substrate's.", "conduction_offset_eV": "The film's conduction edge less the substrate's.", "work_of_separation_J_per_m2": "The energy to part the interface into two relaxed slabs, with the film still strained.", "shortest_distance_across_A": "The shortest distance between an atom of the substrate and one of the film.", "interface_dipole_eV": "How far joining raises the film's levels against the substrate's, from where a common vacuum level puts them."}, "search": ["the learned potential PET-MAD, with D3's dispersion, relaxed 32 placings, and has a work of separation of 0.98 J/m² for this one", "MoSe₂ ends, before relaxing and in one cell of its face, in Se, Mo at 1.7 Å", "AgScO₂(0001) is made neutral by a partly filled outer plane, and ends, before relaxing and in 2 cells of its face, in Ag, O₂ at 2.1 Å"], "other_endings": [], "bonding": "shortest distance across 2.47 Å (Ag–Se, the film's atom first); contacts within 1.17 times their covalent radii and 0.7 Å of both atoms' shortest: Ag–Se 5.3 per nm² at 2.47 Å", "structure": {"cell_A": [[3.31, 0.0, 0.0], [0.0, 5.733, 0.0], [0.0, 0.0, 56.0]], "symbols": "Se Mo Se Se Mo Se Se Mo Se Se Mo Se Se Mo Se Se Mo Se Se Mo Se Se Mo Se Ag O O Sc Sc O O Ag Ag O O Sc Sc O O Ag Ag O O Sc Sc O O Ag", "substrate_atoms": 24, "positions_from_the_learned_potential_A": [[1.66, 0.96, 6.8], [0.0, 1.91, 8.46], [1.66, 0.95, 10.1], [3.31, 1.91, 13.39], [1.66, 0.96, 15.05], [3.31, 1.91, 16.71], [1.66, 0.96, 19.95], [3.31, 1.91, 21.61], [1.66, 0.96, 23.27], [3.3, 5.72, 26.49], [1.65, 4.78, 28.14], [3.3, 5.72, 29.81], [0.0, 3.82, 6.8], [1.66, 4.78, 8.46], [0.0, 3.82, 10.1], [1.66, 4.78, 13.39], [3.31, 3.82, 15.05], [1.66, 4.78, 16.71], [3.31, 3.82, 19.95], [1.66, 4.78, 21.61], [3.31, 3.82, 23.27], [1.65, 2.85, 26.5], [3.3, 1.89, 28.15], [1.65, 2.86, 29.78], [1.7, 1.1, 49.2], [1.7, 5.03, 47.81], [0.04, 2.13, 47.91], [1.7, 3.14, 46.91], [0.04, 0.21, 46.8], [1.69, 1.22, 45.88], [0.04, 4.03, 45.88], [0.04, 4.06, 43.82], [1.69, 1.19, 43.82], [0.04, 4.06, 41.76], [1.69, 1.19, 41.76], [0.04, 2.15, 40.77], [1.69, 5.01, 40.77], [0.04, 0.23, 39.78], [1.69, 3.1, 39.78], [1.69, 3.1, 37.72], [0.04, 0.23, 37.72], [1.7, 3.05, 35.69], [0.04, 0.25, 35.67], [1.7, 1.16, 34.6], [0.04, 4.06, 34.76], [1.7, 4.96, 33.75], [0.04, 2.18, 33.67], [1.7, 3.33, 32.21]], "relaxed_positions_A": [[1.66, 0.96, 6.8], [0.0, 1.91, 8.46], [1.66, 0.95, 10.1], [3.31, 1.91, 13.39], [1.66, 0.96, 15.05], [3.31, 1.91, 16.71], [1.66, 0.96, 19.95], [3.31, 1.91, 21.61], [1.66, 0.96, 23.27], [3.31, 5.76, 26.52], [1.65, 4.81, 28.18], [3.31, 5.75, 29.86], [0.0, 3.82, 6.8], [1.66, 4.78, 8.46], [0.0, 3.82, 10.1], [1.66, 4.78, 13.39], [3.31, 3.82, 15.05], [1.66, 4.78, 16.71], [3.31, 3.82, 19.95], [1.66, 4.78, 21.61], [3.31, 3.82, 23.27], [1.65, 2.89, 26.53], [3.31, 1.92, 28.18], [1.66, 2.89, 29.82], [1.7, 1.07, 49.22], [1.7, 5.0, 47.83], [0.04, 2.11, 47.92], [1.7, 3.11, 46.93], [0.04, 0.18, 46.81], [1.69, 1.2, 45.89], [0.04, 4.01, 45.9], [0.04, 4.03, 43.84], [1.69, 1.16, 43.84], [0.04, 4.03, 41.78], [1.69, 1.17, 41.78], [0.04, 2.12, 40.79], [1.69, 4.99, 40.79], [0.04, 0.21, 39.8], [1.69, 3.07, 39.8], [1.69, 3.07, 37.74], [0.04, 0.21, 37.74], [1.69, 3.02, 35.69], [0.04, 0.24, 35.66], [1.69, 1.13, 34.62], [0.04, 4.04, 34.79], [1.69, 4.93, 33.74], [0.03, 2.17, 33.65], [1.69, 3.23, 32.26]], "largest_force_eV_per_A": 0.011}, "notes_on_the_results": {"warnings": ["In the slab of AgScO₂, the elements' potentials have shifted from the bulk's by amounts that differ by 0.48 eV, and their mean places its edges.", "AgScO₂'s bare levels, and so the dipole, are those of its partly filled plane, and may be far from a real surface's. So may the line-up, where the crystals hardly bond.", "The joined cell has rearranged, moving an atom of Mo in MoSe₂ by 1.9 Å and an atom of Ag in AgScO₂ by 1.9 Å, and another search could end elsewhere.", "Alone, the slab of MoSe₂ has rearranged, moving an atom of Se by 1.9 Å, much as in the joined cell. Its bare levels are that slab's, and the work is measured against it.", "Alone, the slab of AgScO₂ has rearranged, moving an atom of Ag by 1.9 Å, much as in the joined cell. Its bare levels are that slab's, and the work is measured against it."]}, "run_times": ["structure search with the learned potential PET-MAD and D3 (48 atoms): 126 s on 16 vCPUs (AMD EPYC).", "r²SCAN+rVV10 potentials and edges of a bulk crystal in our DFT code, 2 runs (4 to 6 atoms): 5 s each on 16 vCPUs (AMD EPYC).", "HSE06 band edges of a bulk crystal in our DFT code, 2 runs (4 to 6 atoms): 9 s each on 16 vCPUs (AMD EPYC).", "r²SCAN+rVV10 relaxation of a slab in our DFT code, 3 runs (24 to 48 atoms): 19 to 150 s each on 16 vCPUs (AMD EPYC).", "r²SCAN+rVV10 single point of a slab in our DFT code, 3 runs (24 to 48 atoms): 19 to 58 s each on 16 vCPUs (AMD EPYC, Intel Xeon)."]}